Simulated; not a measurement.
{"material": "amorphous Si₁₆Sb₈Se₇₆", "family": "chalcogenide glasses", "design": {"Ge": 0, "As": 0, "Sb": 8, "Si": 16, "Ga": 0, "chalcogens": {"Se": 100}}, "nominal_atomic_percent": {"Si": 16, "Sb": 8, "Se": 76.0}, "method": "One small cell of this glass. Two learned potentials were used, both NEPs fitted to r²SCAN-D3. The second is the first, fitted further with 1,739 structures of Sb with S, Se or Te. The second quenched this cell from the melt, at the density of its own larger glasses. The first's quench, which is also among the runs, only gave the glass's own record its density. r²SCAN-D3 in the DFT code relaxed the atoms without spin, with the volume held, and HSE06 was run on the result. A gap lies between a cell's highest filled and lowest empty levels at Γ. The gap without tail states leaves about four orbitals per hundred atoms out of each band. The formation energy is from the elements' crystals, with no correction. The quench is many orders of magnitude faster than any real melt's, and the glass has no hydrogen or pores, so a deposited film may be denser or lighter. This composition may crystallise or unmix when it is really melted. The potentials' structures are approximate, which can leave the gaps a little too narrow, and the second's haven't been compared with measurements. No glass with Sb and without Ge was compared with measurements.", "check_against_measurements": "None of these values has been checked against measurements.", "atoms_in_the_cell": {"Sb": 6, "Se": 61, "Si": 13}, "shows_crystalline_order": false, "formation_energy_ev_per_atom": -0.208, "r2scan_gap_ev": null, "r2scan_gap_without_tail_states_ev": 1.617, "hse06_gap_ev": null, "hse06_gap_without_tail_states_ev": 2.201, "relaxation": {"converged": true, "largest_force_left_ev_per_angstrom": 0.031}, "structure_from_the_learned_potential": {"cubic_cell_side_angstrom": 13.6, "positions_angstrom": {"Sb": [[3.843, 1.985, 12.584], [2.475, 8.217, 4.123], [5.194, 6.146, 2.345], [10.809, 6.138, 5.958], [10.922, 5.06, 11.603], [3.958, 1.284, 6.55]], "Se": [[8.594, 5.008, 6.742], [8.992, 8.513, 4.363], [12.51, 8.832, 2.843], [3.679, 4.069, 2.868], [5.354, 8.652, 8.416], [6.04, 12.489, 4.696], [5.587, 10.482, 3.567], [6.122, 9.113, 0.281], [9.058, 8.788, 8.055], [12.323, 6.41, 13.377], [3.798, 11.335, 10.546], [9.225, 7.198, 1.267], [11.353, 6.749, 9.647], [0.817, 11.998, 3.945], [2.676, 10.614, 13.454], [1.457, 1.605, 2.407], [8.032, 9.722, 6.161], [10.018, 12.282, 7.651], [12.869, 1.13, 7.766], [12.856, 11.952, 0.576], [10.724, 11.712, 3.684], [3.035, 12.415, 1.318], [5.079, 7.272, 4.804], [4.847, 13.531, 0.308], [1.998, 2.876, 6.026], [9.66, 2.806, 8.951], [4.573, 6.457, 12.301], [10.398, 4.98, 3.641], [12.041, 9.978, 9.919], [6.359, 12.285, 8.312], [12.314, 9.525, 6.331], [3.078, 7.529, 1.729], [4.844, 5.328, 6.154], [6.041, 5.11, 9.357], [4.244, 0.289, 4.14], [3.236, 7.663, 8.953], [2.217, 13.116, 7.383], [8.138, 7.325, 11.228], [12.534, 4.351, 6.789], [9.563, 10.189, 12.903], [1.317, 6.108, 5.058], [12.944, 12.143, 10.213], [3.092, 11.013, 6.807], [1.523, 0.833, 12.278], [7.101, 12.652, 11.97], [6.957, 10.818, 1.713], [4.791, 1.412, 10.231], [0.994, 5.857, 13.01], [0.125, 6.889, 9.518], [10.255, 1.074, 10.45], [8.429, 10.953, 11.018], [12.841, 3.457, 10.898], [7.056, 3.119, 3.972], [0.414, 10.102, 13.338], [0.326, 1.936, 0.356], [7.322, 3.757, 12.435], [10.114, 1.728, 5.417], [8.272, 4.505, 0.879], [13.491, 0.561, 3.782], [2.572, 4.156, 9.975], [8.013, 2.385, 1.959]], "Si": [[11.027, 9.581, 4.42], [11.49, 13.404, 8.987], [12.719, 11.121, 2.694], [3.053, 4.603, 4.98], [11.196, 2.593, 7.246], [10.877, 10.206, 7.964], [9.054, 3.701, 4.919], [6.578, 5.686, 11.496], [4.622, 10.821, 8.487], [8.21, 8.341, 13.29], [0.716, 5.146, 10.873], [4.048, 5.876, 10.137], [5.484, 12.857, 10.355]]}}, "structure_relaxed_by_dft": {"cubic_cell_side_angstrom": 13.6, "positions_angstrom": {"Sb": [[3.718, 2.252, 12.947], [2.999, 7.825, 4.487], [5.033, 5.63, 2.111], [10.95, 5.722, 5.566], [11.17, 5.33, 11.435], [4.176, 1.149, 7.179]], "Se": [[8.626, 4.882, 6.392], [9.328, 8.187, 3.868], [12.786, 9.319, 2.687], [3.501, 3.672, 2.756], [5.569, 8.938, 8.453], [6.478, 12.342, 4.765], [5.505, 10.454, 3.73], [6.764, 8.342, 1.071], [8.999, 8.287, 7.636], [12.509, 6.885, 13.003], [4.011, 11.244, 11.174], [10.14, 7.022, 0.874], [11.417, 6.64, 9.128], [0.349, 12.652, 4.096], [2.31, 10.895, 1.039], [0.552, 2.435, 2.564], [8.086, 9.172, 5.647], [9.604, 11.835, 7.725], [12.442, 0.658, 7.595], [12.587, 12.574, 0.637], [10.4, 11.741, 3.662], [2.857, 12.978, 1.889], [5.416, 6.526, 4.706], [4.741, 0.321, 0.812], [2.117, 2.277, 5.912], [9.463, 2.734, 8.82], [4.71, 6.836, 12.039], [10.485, 4.338, 3.349], [11.683, 9.56, 9.868], [6.201, 12.537, 8.747], [12.223, 9.454, 6.182], [3.267, 7.552, 1.958], [4.964, 4.65, 6.028], [6.346, 5.328, 9.321], [4.614, 0.192, 4.809], [3.538, 7.7, 8.472], [2.25, 13.251, 8.162], [8.303, 7.77, 11.249], [12.393, 3.845, 6.61], [9.732, 10.44, 13.292], [1.549, 5.835, 5.241], [12.559, 11.819, 10.111], [2.914, 11.138, 7.457], [1.422, 1.15, 12.647], [7.242, 12.924, 12.439], [5.954, 10.539, 1.407], [4.774, 1.486, 10.701], [1.303, 6.599, 12.215], [0.12, 6.58, 8.592], [9.945, 0.925, 10.319], [8.791, 11.428, 11.396], [13.019, 3.677, 10.746], [6.889, 3.084, 3.566], [0.457, 11.091, 13.17], [0.148, 2.714, 0.27], [7.467, 4.035, 12.236], [9.551, 1.36, 5.406], [8.72, 4.28, 0.695], [12.672, 1.004, 3.694], [2.809, 4.358, 9.647], [7.976, 2.232, 1.656]], "Si": [[11.079, 9.641, 4.193], [11.076, 13.076, 8.961], [12.483, 11.593, 2.697], [2.994, 4.101, 4.938], [10.898, 2.224, 7.078], [10.678, 9.84, 7.835], [8.891, 3.401, 4.657], [6.809, 6.064, 11.448], [4.582, 10.924, 8.991], [8.744, 8.392, 13.435], [0.877, 5.382, 10.401], [4.272, 6.081, 9.917], [5.526, 12.951, 10.93]]}}, "notes_on_the_results": {"why_null": "Values of r2scan_gap_ev and hse06_gap_ev that aren't known to be sound are left out."}, "run_times": ["the first learned potential's quench at 0.5 K/ps in LAMMPS, 4 melts to a run, 4 runs (400 atoms): 4,606 to 7,024 s each on 4 vCPUs (AMD EPYC).", "the second learned potential's quench at 0.5 K/ps in LAMMPS, 16 melts to a run: 7,184 s on 16 vCPUs (AMD EPYC).", "the second learned potential's quench of small cells in LAMMPS, 6 cells to a run: 99 s on 8 vCPUs (Intel Xeon).", "r²SCAN-D3 relaxation of the atoms in the DFT code, 6 cells to a run: 476 s on 16 vCPUs (Intel Xeon).", "HSE06 single point, 6 cells to a run: 256 s on 16 vCPUs (Intel Xeon).", "r²SCAN-D3 single point, 6 cells to a run: 144 s on 16 vCPUs (Intel Xeon)."]}